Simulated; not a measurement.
{"formula": "LaZn3As3", "space_group": "Ama2", "property": "band gap", "method": {"name": "HSE06, without phonons or spin–orbit coupling, but for the values that name the coupling", "program": "dft", "known_error": "In our tests on 27 semiconductors to which it gave under 1 eV, HSE06 missed the measured gap by 0.2 eV on average."}, "notes": ["Coordinates of k are in the reciprocal axes of the conventional cell."], "caution": "The crystal's structure or ground state is in some doubt; see the notes after the results.", "values": {"band_gap_eV": 0.69, "gap_type": "indirect", "valence_top_at": "Γ", "conduction_bottom_at": "zone-boundary point k = (0, 0.5, 0.5)", "least_direct_gap_eV": 1.41, "least_direct_gap_at": "Γ", "band_gap_with_spin_orbit_eV": 0.65}, "structure": {"cell": {"a": 20.613, "b": 7.264, "c": 4.179}, "sites": [["La", "4a", 0, 0, 0], ["Zn", "4b", 0.25, 0.1959, 0.4118], ["Zn", "8c", 0.1315, 0.3316, 0.0067], ["As", "4b", 0.25, 0.365, 0.9059], ["As", "8c", 0.0897, 0.1659, 0.5033]], "relaxed_in": "r²SCAN", "starting_structure": "a guess, made by putting other elements into another crystal's structure, and relaxing or resizing it with learned potentials"}, "ground_state": {"method": "r²SCAN", "program": "dft", "energy_above_hull_meV_per_atom": 9, "band_gap_eV": 0.49, "magnetic_order": "none"}, "notes_on_the_results": {"notes": ["The gap with spin–orbit coupling is HSE06's, less the 0.04 eV that the coupling takes from the gap in r²SCAN on this structure.", "The remaining notes are on the crystal's structure and ground state.", "The crystal lies 9 meV per atom above another structure of this formula, one built by analogy with a form of PuZn₃As₃, in space group R-3."]}, "run_times": {"this_property": ["HSE06 single point with band energies (14 atoms, 60 k-points, bands at 3 k-points): 29 s on 16 vCPUs (AMD EPYC).", "r²SCAN+SOC single point with band energies (14 atoms, 60 k-points, with a search for the band edges over many further k-points): 52 s on 16 vCPUs (AMD EPYC).", "Together these used 22 vCPU-minutes.", "Of these, the runs added for a study of the band edges with spin–orbit coupling (methods run: r²SCAN+SOC) used 14 vCPU-minutes.", "A calculation may also rest on runs that weren't added for it."]}}